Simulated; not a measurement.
{"reaction": "NbF5 + Al(CH3)3 → Nb(CH3)F4 + Al(CH3)2F", "what": "Exchange of ligands in the gas: F on Nb changes places with CH3 on the Al of Al(CH3)3.", "about": "One reaction of two uncharged molecules in the gas. The first is a precursor for atomic layer or chemical vapour deposition, a fragment of one or the product of its earlier exchanges, and the other a co-reactant, etchant, by-product or radical that it may meet. Such reactions run where doses overlap, and are only analogues of those on a surface. The reaction was listed by rule, so the same pair may react faster in another way, and its molecules may never have been made. Each is taken as a monomer, though some, such as BH3 and many of Al's, dimerise. Formulas show which atoms are joined, and no multiple bonds.", "method": {"program": "PySCF 2.15.1, in Gaussian basis sets with density fitting. Elements beyond Kr have scalar-relativistic core potentials, and lighter ones no relativity.", "search": "The learned potential OrbMol-v2 searched each molecule's shapes, conformers and spins. It sought the path from random guesses with the bonds half made, and by drawing the free molecules together, and followed each saddle down on both sides. Isomers of one complex are taken to interconvert freely.", "structures": "The lowest few forms of each molecule and the lowest path's saddles were relaxed in ωB97X-D3(BJ), in def2-TZVP with def2-SVP on C and H. So were that path's intermediates, and the reactants' complex and the deepest one where the potential binds them by over 34 kJ/mol, in one whole spin. That functional also gave the harmonic vibrations (by finite differences), the dipoles, the Mayer bond orders and the Hirshfeld charges, whose free atoms are spherical, spin-restricted Hartree–Fock ones.", "energies": "Single points on those structures in def2-TZVPD, with no counterpoise correction. ωB97M-V is the main method, and each molecule has the spin that is lowest in it. Open shells are unrestricted, and so is a singlet saddle, pair's complex or molecule with a partly filled d shell, where ωB97X-D3(BJ) finds that lower. Those states were tested for stability only in that functional, from which the others start. The d⁰ molecules of Cr, Ru and Os were tested too, unless a doubt says otherwise, but are taken as open shells only where all four functionals prefer that by 8 kJ/mol or more, since exact exchange favours it. Other singlet molecules are restricted and untested. r²SCAN has no exact exchange, and usually puts barriers too low. Spin–orbit coupling is left out, but for the levels of free O, OH and halogen atoms, which are from separate first-order PBE0 runs in our DFT code.", "CCSD(T)": "On restricted Hartree–Fock orbitals with a frozen core, in def2-TZVPP, plus MP2's change on going to def2-QZVPP. It isn't extrapolated to a complete basis. Transition metals' outer s and p shells, and the d shells of Ga to Br and In to I, are correlated in these valence bases with no counterpoise correction, which overbinds their saddles and complexes (by up to 26 kJ/mol, or 39%, in a few tests in MP2).", "thermal_terms": "Ideal gases at 1 bar, of rigid rotors with unscaled harmonic vibrations, each in one conformer. The entropy of modes under about 100 cm⁻¹ is damped by Grimme's formula. All the methods share these terms.", "rates": "Transition-state theory from the free reactants over each saddle, with Eckart's tunnelling. That is in series with their meeting, as hard spheres 5 Å across, and with the products' parting, by detailed balance with such a meeting (or for a single product, with its falling apart at kT/h). They're forward rates, in the limit of high pressure, with any complex in a steady state. An error of 10 kJ/mol changes one eightfold at 300 °C. The shared entropies' error can be tenfold too, and isn't in the spread."}, "known_errors": ["Against measurements on small molecules, ωB97M-V missed three of our five marks. Its reaction enthalpies are off by 7 kJ/mol on average (8%) in 27 cases with no transition metal, which passed, and by 20 (24%) in 14 with one, which missed. Its 16 rates of abstraction are off threefold on average, which passed. Its 12 other rates are off twentyfold, and their changes between like cases by 106%, which missed. The worst are its only two of transition metals: Ti(NMe2)4 with NH3 is ten million times too slow, for no known reason, and Fe(CO)4 with H2, which changes spin, 20,000 times too fast. Its 20 activation energies are off by 7 kJ/mol (42%), which missed. In that order CCSD(T), which lacks that Ti case, is off by 6%, 16%, elevenfold, eightfold and 21%. Four more cases have no calculated rate. Nearly all the rates are of silanes and germanes, and none is of Mo, W, Ru, Rh or Ir, nor of an exchange between centres, a silylation, an addition to an oxo or a transfer of O.", "In 47 random cases with a rate, most of them small, a separate search from other random starts gave one over ten times higher in 1 (2%), by 300,000 times, and over ten times lower in 2.", "DFT refines only the potential's lowest saddle for a stage, unless that fails. "], "molecules": {"NbF5": {"spin": "singlet", "reacting_bonds": ["Nb–F 1.87 Å, order 0.93"], "charges_e": ["Nb +1.16"], "dipole_D": 0.01, "symmetry_number": 6}, "Al(CH3)3": {"spin": "singlet", "reacting_bonds": ["Al–C 1.96 Å, order 1.05"], "dipole_D": 0.01, "symmetry_number": 6}, "Nb(CH3)F4": {"spin": "singlet", "reacting_bonds": ["Nb–C 2.12 Å, order 1.11"], "charges_e": ["Nb +1.06"], "dipole_D": 1.65, "symmetry_number": 2}, "Al(CH3)2F": {"spin": "singlet", "reacting_bonds": ["Al–F 1.67 Å, order 1.06"], "charges_e": ["Al +0.65"], "dipole_D": 1.97, "symmetry_number": 2}}, "reaction_enthalpy_at_298_K_kJ_mol": {"ωB97M-V": -43.3, "PW6B95-D3(BJ)": -45.7, "PBE0-D3(BJ)": -40.7, "r²SCAN-D4": -36.1, "CCSD(T)": -49.1, "range": "13.0 kJ/mol, 30% of their mean size", "signs": "agree"}, "of_which_zero_point_kJ_mol": 1.4, "reaction_entropy_at_298_K_J_mol_K": 18.9, "ωB97M-V_reaction_free_energy_at_1_bar_kJ_mol": {"100 °C": -50.4, "200 °C": -52.4, "300 °C": -54.5, "400 °C": -56.5}, "paths": [{"whole_spin": "singlet", "tries": 64, "path": "The lowest found. A lower one may exist.", "stages": [{"no_barrier": "On the potential the free reactants can fall together into an intermediate with both the old and the new bonds with no barrier. ωB97X-D3(BJ) single points at 19 places on that approach, from +2 to -126 kJ/mol over those molecules in their lowest spins, show none over 4 kJ/mol, though one between two of them wouldn't show, and that functional and basis tend to bind more than ωB97M-V does."}, {"saddle_between": "an intermediate with both the old and the new bonds and the products' complex, by descents on the potential, whose saddle is like this one", "imaginary_mode_cm-1": "80i", "enthalpy_over_the_free_reactants_at_298_K_kJ_mol": {"ωB97M-V": -83.9, "PW6B95-D3(BJ)": -84.6, "PBE0-D3(BJ)": -72.3, "r²SCAN-D4": -76.5, "range": "12.3 kJ/mol, 16% of their mean size", "signs": "agree"}, "of_which_zero_point_kJ_mol": 7.1, "entropy_at_298_K_J_mol_K": -177.7, "parting": ["Nb–F 2.26 Å, order 0.25", "Al–C 2.96 Å, order 0.06"], "forming": ["Nb–C 2.18 Å, order 1.07", "Al–F 1.73 Å, order 0.76"], "charge_on_the_first_reactants_atoms_e": -0.18, "structure_Å": "Nb 0.00 0.00 0.00; F 0.90 1.59 -0.37; F 1.52 -0.48 1.60; F 1.29 -1.10 -0.78; F -0.88 -1.46 0.83; F -1.35 0.27 -1.23; Al 0.84 -1.12 3.05; C 0.48 -3.02 3.05; H 0.74 -3.48 2.09; H 1.04 -3.53 3.85; H -0.59 -3.20 3.23; C -0.69 1.06 1.77; H 0.01 1.80 2.16; H -1.12 0.47 2.60; H -1.55 1.60 1.32; C 0.94 0.06 4.58; H -0.04 0.17 5.07; H 1.63 -0.35 5.33; H 1.30 1.07 4.31"}], "lowest_complexes_found": [{"what": "the products' complex", "enthalpy_over_the_free_reactants_at_298_K_kJ_mol": {"ωB97M-V": -168.3, "PW6B95-D3(BJ)": -167.0, "PBE0-D3(BJ)": -154.5, "r²SCAN-D4": -161.2, "range": "13.8 kJ/mol, 8% of their mean size", "signs": "agree"}, "entropy_at_298_K_J_mol_K": -172.0, "parting": ["Nb–F 2.13 Å, order 0.37", "Al–C 4.37 Å, order 0.00"], "forming": ["Nb–C 2.11 Å, order 1.16", "Al–F 1.82 Å, order 0.56"], "other_bonds_between_the_two": ["F–Al 1.84 Å, order 0.53"], "charge_on_the_first_reactants_atoms_e": -0.07}, {"what": "an intermediate with both the old and the new bonds", "enthalpy_over_the_free_reactants_at_298_K_kJ_mol": {"ωB97M-V": -103.4, "PW6B95-D3(BJ)": -105.0, "PBE0-D3(BJ)": -98.6, "r²SCAN-D4": -105.7, "range": "7.1 kJ/mol, 7% of their mean size", "signs": "agree"}, "entropy_at_298_K_J_mol_K": -179.6, "parting": ["Nb–F 2.09 Å, order 0.38", "Al–C 2.17 Å, order 0.42"], "forming": ["Nb–C 2.32 Å, order 0.78", "Al–F 1.80 Å, order 0.58"], "charge_on_the_first_reactants_atoms_e": -0.07}]}], "rates": {"°C": [100, 200, 300, 400], "log10_rate_constant_cm3_per_molecule_and_s": {"ωB97M-V": [-9.5, -9.5, -9.4, -9.5], "PW6B95-D3(BJ)": [-9.5, -9.5, -9.4, -9.4], "PBE0-D3(BJ)": [-9.5, -9.5, -9.5, -9.7], "r²SCAN-D4": [-9.5, -9.5, -9.5, -9.6], "range": [0.0, 0.0, 0.1, 0.3]}, "ωB97M-V_log10_chance_per_collision": [0.0, 0.0, 0.0, -0.1], "ωB97M-V_limited_at_300_°C_by": "the reactants' meeting, so this is only a ceiling, and the need to line up can make the real rate far lower", "ωB97M-V_tunnelling_factor_at_the_highest_saddle": [1.0, 1.0, 1.0, 1.0]}, "doubts": ["Some of these results are doubtful; see the notes after them."], "notes_on_the_results": {"doubts": ["Its highest saddle lies below the free reactants in electronic energy, where transition-state theory overstates the rate."]}, "run_times": ["search over shapes, conformers and spins, with the learned potential OrbMol-v2, 4 runs (6 to 13 atoms): 19 to 30 s each on 4 vCPUs (AMD EPYC).", "ωB97X-D3(BJ) relaxations and vibrations, and single points in four functionals, in PySCF, 2 runs (6 to 9 atoms): 133 to 408 s each on 8 vCPUs (AMD EPYC).", "ωB97X-D3(BJ) relaxations and vibrations, and single points in four functionals, in PySCF, 2 runs (10 to 13 atoms): 127 to 320 s each on 4 vCPUs (AMD EPYC).", "search for a reaction's path, with the learned potential OrbMol-v2 (19 atoms): 582 s on 16 vCPUs (AMD EPYC).", "ωB97X-D3(BJ) single points along a path, in PySCF (19 atoms): 412 s on 16 vCPUs (AMD EPYC).", "ωB97X-D3(BJ) saddle search and vibrations, and single points in four functionals, in PySCF (19 atoms): 881 s on 16 vCPUs (AMD EPYC).", "ωB97X-D3(BJ) relaxation of a complex, its vibrations, and single points in four functionals, in PySCF, 2 runs (19 atoms): 1,259 to 1,468 s each on 16 vCPUs (AMD EPYC).", "CCSD(T) in a triple-zeta basis, and MP2 in that and a quadruple-zeta one, in PySCF, 3 runs (6 to 13 atoms): 176 to 463 s each on 8 vCPUs (AMD EPYC).", "CCSD(T) in a triple-zeta basis, and MP2 in that and a quadruple-zeta one, in PySCF (9 atoms): 514 s on 16 vCPUs (Intel Xeon)."]}